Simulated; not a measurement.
{"formula": "Sc5Rh6Sn", "space_group": "Immm", "property": "plasma frequency and Fermi velocity", "method": {"name": "r²SCAN", "program": "The DFT code and BoltzTraP2 26.3.1", "known_error": "In our tests on 28 metals, its plasma frequencies missed the measured ones by 13% in the median and were mostly too high, most of all in the magnets Fe and FeSn, at 1.7 and 2.6 times the measured."}, "notes": ["BoltzTraP2 interpolated the bands from 1178 irreducible k-points. The sums over the Fermi surface are at 300 K, without spin–orbit coupling. The plasma frequency is Drude's, unscreened. All electrons are taken to have one mean free path λ, which isn't calculated. Correlations that make electrons heavier are left out."], "values": {"plasma_frequency_eV": 3.12, "rms_fermi_velocity_1e5_m_per_s": 3.82, "resistivity_times_mean_free_path_1e-16_ohm_m2": 21.0, "lowest_plasma_frequency_eV": 3.05, "highest_plasma_frequency_eV": 3.16, "resistivity_times_mean_free_path_along_best_axis_1e-16_ohm_m2": 19.7, "resistivity_times_mean_free_path_along_worst_axis_1e-16_ohm_m2": 23.5}, "structure": {"cell": {"a": 4.537, "b": 6.414, "c": 13.592}, "sites": [["Sc", "2a", 0, 0, 0], ["Sc", "4i", 0, 0, 0.3377], ["Sc", "4j", 0.5, 0, 0.1687], ["Rh", "4h", 0, 0.2561, 0.5], ["Rh", "8l", 0, 0.2479, 0.1674], ["Sn", "2d", 0.5, 0, 0.5]], "relaxed_in": "r²SCAN", "starting_structure": "a guess, made by putting other elements into another crystal's structure, and relaxing or resizing it with learned potentials"}, "ground_state": {"method": "r²SCAN", "program": "dft", "energy_above_hull_meV_per_atom": 10, "magnetic_order": "none"}, "notes_on_the_results": {"notes": ["The plasma frequency is 3.16 eV along a, 3.15 along c and 3.05 along b, with a root mean square of 3.12. On their own k-mesh, these sums have 0.42 states per eV and atom at the Fermi level.", "The resistivity times λ is 19.7 × 10⁻¹⁶ Ω m² along c, 20.2 along a and 23.5 along b, with a harmonic mean of 21.0."]}, "run_times": {"this_property": ["r²SCAN single point with band energies, 8 runs (12 atoms, 240 k-points): from 12 s (bands at 77 k-points) to 29 s (bands at 589 k-points) on 16 vCPUs, summing to 2.7 min.", "BoltzTraP2, band interpolation and Boltzmann transport, 4 runs (12 atoms, 7 bands): from 5 s (77 irreducible k-points) to 12 s (1,178 irreducible k-points) on 4 vCPUs (AMD EPYC), summing to 30 s.", "Together these used 45 vCPU-minutes."]}}